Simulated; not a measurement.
{"subject": "a clean grain boundary", "material": "NiSi2 (fluorite)", "boundary": "Σ43 (335)[1-10] symmetric tilt boundary", "method": "Plane-wave PAW DFT in our DFT code, at 0 K, without vibrations or spin–orbit coupling. The cell is a periodic bicrystal of 90 atoms, with two equivalent boundaries about 13 Å apart. r²SCAN relaxed its atoms (to 0.01 eV/Å, from a shaken start in place of the program's test for saddles) and its third vector, with the other two held at r²SCAN's bulk lattice. The boundary's energy is the bicrystal's excess over the perfect crystal, on the same k-points in the plane. The work of separation is the energy to part one boundary into two faces in the same repeat, so it has no plastic work and no larger reconstruction. The faces are as the cut leaves them, and may keep part of the boundary. r²SCAN relaxed the faces on a coarser mesh, and their energy is on the bicrystal's. The values in PBEsol and RPBE are single points on r²SCAN's structures, scaled evenly to each method's own bulk volume. The bicrystal's mesh has 72 k-points, a Gaussian smearing of 0.15 eV is extrapolated to none, and the smooth cutoff's middle is 480 eV in r²SCAN, 450 eV in PBEsol and 450 eV in RPBE. The search for lower electronic states was on for these energies.", "search": "Potentials only proposed the structures. 1,464 trials, many with annealing, varied the grains' slide and the boundary's number of atoms, in repeats of up to 2 coincidence cells, at the crystal's own composition. Most ran on the learned potential NEP89, and the learned potential PET-MAD ranked the best. The first two searches, which were independent, ended on the same energy. r²SCAN relaxed 4 candidates, and this is the lowest that ended soundly, or the simplest within 0.003 J/m² plus 0.7% of it. The cut is the weakest that the potential found among 68 flat and wavy ones.", "lab_check": "Our energies of conducting compounds' boundaries have no lab check, as we found no usable measurement.", "our_tests": "These are of samples from all our crystals. Of 62 boundaries searched again, about three times as long and from other seeds, 4 fell by 3 to 5% in energy and no other by over 1%. In 30, grains 1.7 times as thick changed the energy by 1.3% on average (at most 6.5%), and the excess volume by 0.03 Å (10% of its mean). Relaxing 13 again, with no symmetry and the program's own tolerances and test for saddles, left 12 within 0.5%, while one grain of the other transformed. On six, VASP's r²SCAN was within 3% of our DFT code's in the work of separation, and in the energy within 4%, or 0.003 J/m² for a twin of 0.02.", "doubts": ["Its work of separation is an upper bound, as a larger repeat or a further search may find a weaker cut."], "geometry": {"relation": "The upper grain is the lower one turned by 180° about the boundary's normal.", "disorientation_deg": 60.8, "lower_grain's_directions": {"x": "[1-10]", "y": "[55-6]"}, "r²SCAN_lattice_constants_A": [5.386, 5.386, 5.386], "in_series": ["symmetric tilt about [1-10], at 80.6° (the tilt angle, which is 0° on (001))"]}, "boundary_energy_J_m2": {"r²SCAN": 0.865, "PBEsol": 0.886, "RPBE": 0.762}, "work_of_separation_J_m2": {"r²SCAN": 1.76, "PBEsol": 1.97, "RPBE": 1.31}, "agreement": "The methods agree on the sign of the boundary's energy, and span 14% of r²SCAN's value. The methods agree on the sign of the work of separation, and span 37% of r²SCAN's value.", "r²SCAN_form": {"about": "A bond joins unlike atoms within 2.92 Å, so any between like atoms go uncounted. An atom is disturbed if its nearest shells, of twelve or more atoms, lie, as a root mean square, over a tenth of the shortest bond from their places in either grain. A hole's radius is the distance from its middle to the nearest nucleus. Counts are for one boundary.", "excess_volume_A3_per_A2": 0.36, "repeat_in_coincidence_cells": 1, "repeat's_area_A2": 47.6, "the_boundary's_plane_is": "no mirror or glide plane", "disturbed_atoms_per_nm2": 48.4, "net_bonds_missing_per_nm2": 10.5, "bonds_cut_in_separation_per_nm2": 10.5, "shortest_distances_A": {"bicrystal": {"Ni–Ni": 2.66, "Ni–Si": 2.21, "Si–Si": 2.31}, "bulk": {"Ni–Ni": 3.81, "Ni–Si": 2.33, "Si–Si": 2.69}}, "roomiest_hole's_radius_A": {"bicrystal": 2.34, "bulk": 2.33}}, "r²SCAN_sites": {"about": "The 12 most disturbed of the boundary's unlike sites, and then the bulk's.", "columns": ["element", "height_over_the_boundary_A", "in_each_repeat", "bonds", "shortest_bond_A", "mean_bond_A", "voronoi_volume_A3", "bader_charge_e"], "rows": [["Si", -0.8, 1, 3, 2.35, 2.55, 15.8, 0.25], ["Si", 0.85, 1, 3, 2.26, 2.29, 16.4, 0.39], ["Ni", 0.86, 1, 6, 2.21, 2.25, 13.3, -0.94], ["Ni", -0.46, 1, 7, 2.32, 2.38, 12.3, -0.64], ["Si", 0.69, 1, 3, 2.28, 2.33, 15.2, 0.28], ["Si", 0.96, 1, 5, 2.36, 2.44, 14.9, 0.31], ["Si", 2.04, 1, 3, 2.31, 2.33, 14.4, 0.28], ["Ni", 2.18, 1, 7, 2.3, 2.36, 12.1, -0.67], ["Si", -1.24, 1, 4, 2.22, 2.33, 15.0, 0.47], ["Ni", 1.68, 1, 8, 2.23, 2.37, 11.6, -0.97], ["Si", -0.32, 1, 3, 2.31, 2.33, 14.9, 0.38], ["Si", 1.73, 1, 4, 2.26, 2.32, 14.5, 0.58], ["Ni", "bulk", null, 8, 2.33, 2.33, 11.0, -0.98], ["Si", "bulk", null, 4, 2.33, 2.33, 14.0, 0.49]]}, "r²SCAN_other_forms": [{"repeat_in_coincidence_cells": 1, "boundary_energy_J_m2": 0.955, "excess_volume_A3_per_A2": 0.28}, {"repeat_in_coincidence_cells": 1, "boundary_energy_J_m2": 0.98, "excess_volume_A3_per_A2": 0.44}], "r²SCAN_structure": {"about": "The relaxed bicrystal, in Cartesian Å. One boundary lies at z = 12.68, and the other at about 0.", "cell": [[3.809, 0.0, 0.0], [-1.904, 12.487, 0.0], [0.0, 0.0, 25.366]], "atoms": ["Si 0.76 4.46 0.69", "Si 0.89 9.00 0.85", "Ni 0.81 6.73 0.86", "Si 2.87 1.27 0.96", "Ni 2.72 3.51 1.68", "Si 2.70 5.84 1.73", "Si -0.98 10.48 2.04", "Ni 0.93 0.33 2.18", "Si 0.82 2.63 2.57", "Si 0.85 7.29 3.01", "Ni 0.92 9.65 3.07", "Si 0.92 12.01 3.20", "Si 2.76 4.12 3.83", "Ni 2.76 6.44 4.03", "Si -1.00 8.76 4.10", "Si 0.90 0.93 4.46", "Ni 0.86 3.25 4.86", "Si 0.86 5.57 5.00", "Si 0.90 10.27 5.30", "Ni 2.80 0.09 5.54", "Si 2.77 2.39 5.86", "Si -1.04 7.06 6.23", "Ni -1.01 9.39 6.31", "Si -1.01 11.71 6.60", "Si 0.87 3.85 7.10", "Ni 0.86 6.19 7.22", "Si 0.89 8.53 7.34", "Si 2.79 0.67 7.85", "Ni 2.78 3.00 8.14", "Si 2.76 5.33 8.24", "Si -1.02 9.98 8.59", "Ni -1.01 12.30 8.87", "Si 0.87 2.11 9.15", "Si 0.82 6.82 9.47", "Ni 0.89 9.14 9.53", "Si 0.90 11.41 9.94", "Si 2.76 3.63 10.39", "Ni 2.74 5.94 10.41", "Si -1.10 8.27 10.65", "Si 0.86 0.29 11.22", "Ni 0.86 2.66 11.38", "Si 0.84 5.11 11.44", "Si 0.37 9.61 11.88", "Ni 0.85 11.89 12.22", "Si 2.78 1.77 12.36", "Si 1.14 8.02 13.38", "Si 1.02 3.49 13.53", "Ni 1.10 5.75 13.55", "Si -0.96 11.22 13.65", "Ni -0.81 8.98 14.37", "Si -0.79 6.65 14.41", "Si 2.89 2.01 14.73", "Ni 0.97 12.15 14.87", "Si 1.08 9.85 15.25", "Si 1.05 5.20 15.69", "Ni 0.98 2.84 15.75", "Si 0.98 0.48 15.88", "Si -0.85 8.37 16.51", "Ni -0.85 6.05 16.71", "Si 2.90 3.73 16.78", "Si 1.01 11.56 17.14", "Ni 1.05 9.24 17.55", "Si 1.05 6.92 17.68", "Si 1.01 2.22 17.98", "Ni -0.90 12.40 18.22", "Si -0.86 10.10 18.54", "Si 2.94 5.43 18.91", "Ni 2.91 3.10 18.99", "Si 2.91 0.78 19.28", "Si 1.03 8.63 19.78", "Ni 1.04 6.30 19.90", "Si 1.01 3.96 20.03", "Si -0.89 11.81 20.53", "Ni -0.87 9.49 20.82", "Si -0.86 7.15 20.92", "Si 2.92 2.51 21.27", "Ni 2.91 0.19 21.56", "Si 1.03 10.38 21.83", "Si 1.08 5.67 22.16", "Ni 1.01 3.35 22.21", "Si 1.01 1.08 22.62", "Si -0.86 8.86 23.08", "Ni -0.83 6.55 23.09", "Si 3.01 4.22 23.33", "Si 1.04 12.19 23.90", "Ni 1.04 9.83 24.06", "Si 1.07 7.38 24.12", "Si 1.53 2.88 24.57", "Ni 1.05 0.60 24.91", "Si -0.87 10.72 25.04"]}, "run_times": ["search for the boundary's low forms, on the learned potential NEP89 (in LAMMPS) and the learned potential PET-MAD, 2 runs: 986 to 1,008 s each on 16 vCPUs (AMD EPYC, Intel Xeon).", "r²SCAN relaxation of the bulk, in our DFT code (3 atoms): 19 s on 16 vCPUs (AMD EPYC).", "r²SCAN relaxation of one form of the boundary, with single points of it and of the perfect crystal, in our DFT code, 3 runs (90 atoms): 348 to 454 s each on 16 vCPUs (Intel Xeon).", "r²SCAN relaxation of one form of the boundary, with single points of it and of the perfect crystal, in our DFT code (180 atoms): 466 s on 32 vCPUs (AMD EPYC).", "r²SCAN single points of the bicrystal and the perfect crystal, in our DFT code, 3 runs (90 atoms): 1,127 to 2,100 s each on 16 vCPUs (AMD EPYC, Intel Xeon).", "search for the weakest cut, on the learned potential PET-MAD (90 atoms): 117 s on 16 vCPUs (AMD EPYC).", "r²SCAN relaxation and single point of the cleaved cell, in our DFT code (90 atoms): 832 s on 32 vCPUs (Intel Xeon).", "PBEsol relaxation of the bulk, in our DFT code (3 atoms): 17 s on 16 vCPUs (AMD EPYC).", "PBEsol single points of the bicrystal and the perfect crystal, in our DFT code (90 atoms): 485 s on 16 vCPUs (AMD EPYC).", "PBEsol single point of the cleaved cell, in our DFT code (90 atoms): 280 s on 32 vCPUs (AMD EPYC).", "RPBE relaxation of the bulk, in our DFT code (3 atoms): 24 s on 16 vCPUs (AMD EPYC).", "RPBE single points of the bicrystal and the perfect crystal, in our DFT code (90 atoms): 684 s on 16 vCPUs (AMD EPYC).", "RPBE single point of the cleaved cell, in our DFT code (90 atoms): 286 s on 32 vCPUs (AMD EPYC)."]}